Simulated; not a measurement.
{"material": "TiRh3", "structure_type": "space group Pm-3m", "space_group": "Pm-3m (221)", "method": "Plane-wave PAW DFT, on a perfect, fully ordered crystal. r²SCAN, PBEsol and RPBE each relaxed it at 0 K within its space group, and searched its primitive cell for a lower electronic or magnetic state. Each keeps its own lattice. The main method is r²SCAN, whose lattice and moments any further method takes, with no such search. Spin–orbit coupling is left out unless it's named. The values are thermal means at 295 K over the interpolated bands' Fermi surface, of both spins. ρλ is the resistivity times the mean free path if every state has the same path, and at equal specularity and reflection a lower one usually means that walls and grain boundaries cost less. Its mean is that of the mean conductivity. The ballistic conductance is per area of the named plane. Sheets are counted in the double-zone scheme where the space group sticks bands together. These values have no lab check of their own.", "conventional_cell_by_method": {"r²SCAN": {"a_A": 3.8211}, "PBEsol": {"a_A": 3.8}, "RPBE": {"a_A": 3.8737}}, "primitive_cell_in_r²SCAN": {"vectors_A": [[3.8211, 0.0, 0.0], [0.0, 3.8211, 0.0], [0.0, 0.0, 3.8211]], "fractional_sites": [["Ti", 0.0, 0.0, 0.0], ["Rh", 0.0, 0.5, 0.5], ["Rh", 0.5, 0.0, 0.5], ["Rh", 0.5, 0.5, 0.0]]}, "by_method": {"r²SCAN": {"rho_lambda_1e-16_ohm_m2": 7.11, "ballistic_conductance_1e15_S_m2": {"(001)": 1.06, "(110)": 1.04, "(111)": 1.06, "mean over all planes": 1.05}, "area_of_both_spins_per_A2": 43.0, "mean_speed_1e5_m_s": 5.57, "states_per_eV_and_atom": 0.817}, "PBEsol": {"rho_lambda_1e-16_ohm_m2": 6.87, "ballistic_conductance_1e15_S_m2": {"(001)": 1.1, "(110)": 1.08, "(111)": 1.09, "mean over all planes": 1.09}, "area_of_both_spins_per_A2": 44.5, "mean_speed_1e5_m_s": 5.33, "states_per_eV_and_atom": 0.857}, "RPBE": {"rho_lambda_1e-16_ohm_m2": 7.13, "ballistic_conductance_1e15_S_m2": {"(001)": 1.06, "(110)": 1.04, "(111)": 1.06, "mean over all planes": 1.05}, "area_of_both_spins_per_A2": 42.9, "mean_speed_1e5_m_s": 4.99, "states_per_eV_and_atom": 0.957}, "r²SCAN with spin–orbit coupling": {"rho_lambda_1e-16_ohm_m2": 7.15, "ballistic_conductance_1e15_S_m2": {"(001)": 1.05, "(110)": 1.04, "(111)": 1.06, "mean over all planes": 1.05}, "area_of_both_spins_per_A2": 42.8, "mean_speed_1e5_m_s": 5.46, "states_per_eV_and_atom": 0.826}, "LAK": {"rho_lambda_1e-16_ohm_m2": 7.27, "ballistic_conductance_1e15_S_m2": {"(001)": 1.03, "(110)": 1.02, "(111)": 1.05, "mean over all planes": 1.03}, "area_of_both_spins_per_A2": 42.1, "mean_speed_1e5_m_s": 5.72, "states_per_eV_and_atom": 0.756}, "TASK": {"rho_lambda_1e-16_ohm_m2": 6.93, "ballistic_conductance_1e15_S_m2": {"(001)": 1.08, "(110)": 1.07, "(111)": 1.1, "mean over all planes": 1.08}, "area_of_both_spins_per_A2": 44.1, "mean_speed_1e5_m_s": 5.76, "states_per_eV_and_atom": 0.829}, "HSE06": {"rho_lambda_1e-16_ohm_m2": 7.84, "ballistic_conductance_1e15_S_m2": {"(001)": 0.935, "(110)": 0.943, "(111)": 0.98, "mean over all planes": 0.956}, "area_of_both_spins_per_A2": 39.0, "mean_speed_1e5_m_s": 6.83, "states_per_eV_and_atom": 0.571}}, "mean_rho_lambda": {"range_across_methods_as_percent_of_their_mean": 14.0, "over_copper's_in_the_same_functional": {"r²SCAN": 1.08, "PBEsol": 1.05, "RPBE": 1.03, "r²SCAN with spin–orbit coupling": 1.09, "LAK": 1.1, "TASK": 1.05, "HSE06": 1.19}}, "sheets_in_r²SCAN_at_0_K_with_at_least_1_percent_of_the_area": [{"copies": 1, "form": "open", "percent_of_the_area": 36.0, "mean_speed_1e5_m_s": 3.97}, {"copies": 1, "form": "closed, around holes", "percent_of_the_area": 15.0, "mean_speed_1e5_m_s": 4.75}, {"copies": 1, "form": "closed, around holes", "percent_of_the_area": 9.6, "mean_speed_1e5_m_s": 4.82}, {"copies": 1, "form": "closed, around holes", "percent_of_the_area": 6.7, "mean_speed_1e5_m_s": 8.95}, {"copies": 3, "form": "closed, around electrons", "percent_of_the_area": 19.0, "mean_speed_1e5_m_s": 5.41}, {"copies": 1, "form": "closed, around holes", "percent_of_the_area": 5.9, "mean_speed_1e5_m_s": 10.0}, {"copies": 1, "form": "closed, around holes", "percent_of_the_area": 4.2, "mean_speed_1e5_m_s": 9.02}, {"copies": 1, "form": "closed, around holes", "percent_of_the_area": 1.9, "mean_speed_1e5_m_s": 8.53}, {"copies": 1, "form": "closed, around holes", "percent_of_the_area": 1.9, "mean_speed_1e5_m_s": 9.04}], "percent_of_the_projected_states_within_0.1_eV_of_the_Fermi_level_in_r²SCAN": {"Ti s": 8, "Ti p": 1, "Ti d": 23, "Rh s": 4, "Rh p": 5, "Rh d": 59}, "run_times": ["r²SCAN relaxation of the crystal, with a search for lower electronic states, in the DFT code (4 atoms): 21 s on 32 vCPUs (Intel Xeon).", "PBEsol relaxation of the crystal, with a search for lower electronic states, in the DFT code (4 atoms): 13 s on 32 vCPUs (AMD EPYC).", "RPBE relaxation of the crystal, with a search for lower electronic states, in the DFT code (4 atoms): 17 s on 32 vCPUs (Intel Xeon).", "r²SCAN Fermi surface, in the DFT code (4 atoms): 8 s on 16 vCPUs (AMD EPYC).", "PBEsol Fermi surface, in the DFT code (4 atoms): 6 s on 16 vCPUs (AMD EPYC).", "RPBE Fermi surface, in the DFT code (4 atoms): 6 s on 16 vCPUs (AMD EPYC).", "r²SCAN with spin–orbit coupling Fermi surface, in the DFT code (4 atoms): 13 s on 16 vCPUs (AMD EPYC).", "LAK Fermi surface, in the DFT code (4 atoms): 7 s on 16 vCPUs (AMD EPYC).", "TASK Fermi surface, in the DFT code (4 atoms): 8 s on 16 vCPUs (AMD EPYC).", "HSE06 Fermi surface, in the DFT code (4 atoms): 14 s on 16 vCPUs (AMD EPYC)."]}